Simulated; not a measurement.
{"formula": "Zn2GeAs4", "space_group": "Pnma", "property": "lattice thermal conductivity", "of": {"temperature_K": 600}, "method": {"name": "the phonons' Boltzmann equation with three-phonon, four-phonon and isotope scattering, and wave-like tunnelling between branches, on forces from r²SCAN", "program": "The DFT code, phono3py 4.13 and FourPhonon 1.3, with our own scripts for the force constants", "known_error": "In our test of r²SCAN near 300 K on 44 crystals that are bonded in three dimensions, it lay typically 13% above single crystals' measured values and 50% above polycrystals', and one in ten was off by a factor of 2."}, "notes": ["The crystal is taken as perfectly ordered, and any mixing of its elements on one kind of site, as in a solid solution, would usually lower the conductivity, and greatly if their masses differ widely.", "The conductivity is a mean over directions, for the perfect lattice as it is at 0 K, whether or not that survives to this temperature.", "The force constants were fitted to the forces in 50 randomly displaced supercells, with Born charges found by perturbation theory with r²SCAN.", "The strongest bonds set the cubic forces' share, which says little of a loosely held atom.", "The carriers' medians are weighted by the heat that each mode carries, and that of the free path needn't be the product of the other two. These medians follow whichever modes still carry the heat, so more scattering can raise them.", "Branches are counted from the lowest at each wavevector.", "The phonons' mesh has 245 wavevectors, and a listed mode's share of the heat is that of all its equivalent wavevectors together. The modes nearest Γ also stand for the longer waves that the mesh misses, so their shares, and those of the lowest frequencies, depend on the mesh.", "Tunnelling between branches is in the conductivity, and is left out of the shares of the heat and of the medians.", "An element's sites are numbered in the order in which the structure lists them.", "Wavevectors q are in the reciprocal axes of the conventional cell."], "values": {"conductivity_W_per_m_K": 2.4, "conductivity_by_axis_W_per_m_K": {"a": 2.0, "b": 2.7, "c": 2.4}, "isotopically_pure_conductivity_W_per_m_K": 2.4, "conductivity_in_100_nm_grains_W_per_m_K": 1.6, "conductivity_by_axis_within_one_100_nm_grain_W_per_m_K": {"a": 1.3, "b": 1.9, "c": 1.6}, "frequency_below_which_heat_is_carried_in_100_nm_grains_cm-1": {"50%": 43, "90%": 95}, "percent_of_heat_by_the_lowest_three_branches_in_100_nm_grains": 63, "lattice_thermal_diffusivity_mm2_per_s": 1.3, "isochoric_heat_capacity_MJ_per_m3_K": 1.88, "heat_carriers": {"median_free_path_nm": 44, "median_speed_km_per_s": 2.2, "median_lifetime_ps": 19, "percent_of_heat_capacity_that_carries_half_the_heat": 0.53}, "frequency_below_which_heat_is_carried_cm-1": {"50%": 36, "90%": 80}, "percent_of_heat_by_frequency_cm-1": {"0 to 20": 18, "20 to 40": 43, "40 to 60": 22, "60 to 80": 7, "80 to 100": 5, "100 to 120": 2, "over 120": 4}, "percent_of_heat_by_branch": {"1": 27, "2": 27, "3": 21, "4": 4, "5": 3, "6": 1, "7 to 84": 16}, "modes_that_carry_the_most_heat": [{"branch": 3, "at": "q = (0, 1/7, 0)", "equivalent_wavevectors": 2, "frequency_cm-1": 29, "speed_km_per_s": 4.2, "lifetime_ps": 47, "percent_of_heat": 4.1}, {"branch": 1, "at": "q = (0, 0, 1/5)", "equivalent_wavevectors": 2, "frequency_cm-1": 14, "speed_km_per_s": 2.5, "lifetime_ps": 120, "percent_of_heat": 3.0}, {"branch": 3, "at": "q = (1/7, 0, 0)", "equivalent_wavevectors": 2, "frequency_cm-1": 29, "speed_km_per_s": 4.1, "lifetime_ps": 30, "percent_of_heat": 2.6}, {"branch": 3, "at": "q = (1/7, 0, 1/5)", "equivalent_wavevectors": 4, "frequency_cm-1": 38, "speed_km_per_s": 3.9, "lifetime_ps": 19, "percent_of_heat": 2.5}, {"branch": 3, "at": "q = (1/7, 1/7, 0)", "equivalent_wavevectors": 4, "frequency_cm-1": 37, "speed_km_per_s": 3.6, "lifetime_ps": 21, "percent_of_heat": 2.4}, {"branch": 2, "at": "q = (1/7, 1/7, 1/5)", "equivalent_wavevectors": 8, "frequency_cm-1": 29, "speed_km_per_s": 2.4, "lifetime_ps": 27, "percent_of_heat": 2.4}, {"branch": 2, "at": "q = (0, 1/7, 1/5)", "equivalent_wavevectors": 4, "frequency_cm-1": 19, "speed_km_per_s": 2.2, "lifetime_ps": 62, "percent_of_heat": 2.3}, {"branch": 1, "at": "q = (1/7, 1/7, 1/5)", "equivalent_wavevectors": 8, "frequency_cm-1": 24, "speed_km_per_s": 2.2, "lifetime_ps": 32, "percent_of_heat": 2.3}], "heat_capacity_weighted_anharmonic_linewidth_percent_of_frequency": 3.4, "cubic_forces_at_classical_thermal_displacements_percent_of_harmonic": 25, "four_phonon_percent_of_heat_carrying_phonons_scattering": 12, "tunnelling_percent_of_conductivity": 10}, "structure": {"cell": {"a": 6.918, "b": 7.42, "c": 11.838}, "sites": [["Zn", "8d", 0.0913, 0.012, 0.1257], ["Ge", "4c", 0.4172, 0.25, 0.9149], ["As", "4c", 0.0761, 0.25, 0.9711], ["As", "4c", 0.1104, 0.25, 0.4124], ["As", "8d", 0.0613, 0.5079, 0.6844]], "relaxed_in": "r²SCAN", "starting_structure": "a guess, made by putting other elements into another crystal's structure, and relaxing or resizing it with learned potentials"}, "ground_state": {"method": "r²SCAN", "program": "dft", "energy_above_hull_meV_per_atom": 59, "magnetic_order": "none"}, "notes_on_the_results": {"notes": ["The conductivity would be 13% higher without four-phonon scattering, and unchanged in the relaxation-time approximation.", "Our own correction for the longest sound waves, which phono3py's mesh samples poorly, gives 15% of the conductivity.", "The grains' walls are taken to scatter every phonon. The conductivity in grains includes 0.25 W/(m K) of tunnelling, which was calculated again with the walls' scattering added to the modes' widths. The values by axis within one grain include tunnelling.", "Tunnelling isn't calculated again for the mean values without four-phonon scattering and with one isotope of each element, but is held at 0.25 W/(m K).", "By the fitted force constants, the lowest optical mode at Γ is 46 cm⁻¹, moving the atoms mostly along b, with 72% of its kinetic energy on As (42% on As3 and 25% on As2) and 20% on Ge; and the lowest mode of the waves that double the cell, at q = (0, 0, 1/2), is 34 cm⁻¹, moving the atoms mostly along b, with 62% of its kinetic energy on As (33% on As3 and 18% on As2), 22% on Zn and 16% on Ge. Under 40 cm⁻¹ the fit can be off by tens of cm⁻¹, and can hide a weak instability. A mode can be low because its atoms are heavy, so these shares needn't show which atom is held most loosely.", "A separate calculation of its harmonic spectrum, by frozen waves, found no imaginary mode at its own wavevectors.", "The remaining notes are on the crystal's structure and ground state.", "At its size, the gap in r²SCAN is typically 20 to 40% too narrow, by our tests, and can be under half the real one."]}, "run_times": {"this_property": ["Drawing of randomly displaced supercells: 2 s on 4 vCPUs (Intel Xeon).", "r²SCAN single point, 54 runs: from 19 s (112 atoms, 4 k-points) to 2.4 min (140 atoms, 6 k-points) on 16 vCPUs, summing to 51 min.", "r²SCAN DFPT permittivity and Born charges with their ground state (28 atoms, 36 k-points, 168-point k-mesh for the density and further k-points of its own for the field's response): 15 min on 16 vCPUs (Intel Xeon).", "phono3py and FourPhonon, phonon Boltzmann transport with three-phonon scattering and randomly sampled four-phonon processes, after a fit of force constants to given forces (28 atoms, 245 three-phonon q-points): 4.1 min on 16 vCPUs (AMD EPYC).", "Together these used 19 vCPU-hours."]}}